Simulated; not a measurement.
{"series": "Reactions with HF in the gas: protolysis, by its H–F, at a precursor's C2H5", "what_changes": "the precursor, which may be a fragment of one or the product of its earlier exchanges, and may never have been made", "about": "These values are gathered from the members' own records, and the series may have further members that aren't given here. A pair of members is compared in the methods that have both. The methods disagree on it if two put it in opposite orders, each by more than any stated margin, and it's otherwise too close to tell if one is within that margin. Signs are counted likewise. A percentage is null where the mean size is within the margin. Agreement between methods doesn't show that they're right.", "quantities": [{"quantity": "the reaction's enthalpy at 298 K, in kJ/mol", "methods_and_checks": ["Single points in def2-TZVPD in PySCF, on ωB97X-D3(BJ) structures (or in a few cases ωB97X-V's) that the learned potential OrbMol-v2 proposed, with harmonic thermal terms. Each is one reaction of free molecules in the gas, which was listed by rule, and the pair may react faster in another way. Against measurements on small molecules, ωB97M-V missed three of our five marks. Its reaction enthalpies are off by 7 kJ/mol on average (8%) in 27 cases with no transition metal, which passed, and by 20 (24%) in 14 with one, which missed. Its 16 rates of abstraction are off threefold on average, which passed. Its 12 other rates are off twentyfold, and their changes between like cases by 106%, which missed. The worst are its only two of transition metals: Ti(NMe2)4 with NH3 is ten million times too slow, for no known reason, and Fe(CO)4 with H2, which changes spin, 20,000 times too fast. Its 20 activation energies are off by 7 kJ/mol (42%), which missed. In that order CCSD(T), which lacks that Ti case, is off by 6%, 16%, elevenfold, eightfold and 21%. Four more cases have no calculated rate. Nearly all the rates are of silanes and germanes, and none is of Mo, W, Ru, Rh or Ir, nor of an exchange between centres, a silylation, an addition to an oxo or a transfer of O."], "members": [{"member": "Al(C2H5)2F + HF → Al(C2H5)F2 + C2H6", "note": "Its own record has doubts.", "ωB97M-V": -194.2, "PW6B95-D3(BJ)": -197.4, "PBE0-D3(BJ)": -187.9, "r²SCAN-D4": -200.3}, {"member": "Al(C2H5)F2 + HF → AlF3 + C2H6", "note": "Its own record has doubts.", "ωB97M-V": -167.1, "PW6B95-D3(BJ)": -169.9, "PBE0-D3(BJ)": -161.2, "r²SCAN-D4": -174.9}, {"member": "Ga(C2H5)2F + HF → Ga(C2H5)F2 + C2H6", "ωB97M-V": -105.9, "PW6B95-D3(BJ)": -110.4, "PBE0-D3(BJ)": -102.6, "r²SCAN-D4": -112.6}, {"member": "Ga(C2H5)F2 + HF → GaF3 + C2H6", "ωB97M-V": -58.3, "PW6B95-D3(BJ)": -60.6, "PBE0-D3(BJ)": -54.3, "r²SCAN-D4": -64.8}], "agreement": {"margin": 4.0, "all methods": {"on_each_member's_sign": {"agree": 4, "disagree": 0}, "on_each_pair's_order": {"agree": 6, "disagree": 0}}, "PW6B95-D3(BJ) against ωB97M-V": {"on_each_member's_sign": {"agree": 4, "disagree": 0}, "on_each_pair's_order": {"agree": 6, "disagree": 0}, "mean_difference": -3.2, "mean_absolute_difference_as_percent_of_the_mean_size": 2.4, "mean_absolute_difference_in_changes_between_members_as_percent_of_their_mean_size": 1.5}, "PBE0-D3(BJ) against ωB97M-V": {"on_each_member's_sign": {"agree": 4, "disagree": 0}, "on_each_pair's_order": {"agree": 6, "disagree": 0}, "mean_difference": 4.88, "mean_absolute_difference_as_percent_of_the_mean_size": 3.7, "mean_absolute_difference_in_changes_between_members_as_percent_of_their_mean_size": 2.3}, "r²SCAN-D4 against ωB97M-V": {"on_each_member's_sign": {"agree": 4, "disagree": 0}, "on_each_pair's_order": {"agree": 6, "disagree": 0}, "mean_difference": -6.78, "mean_absolute_difference_as_percent_of_the_mean_size": 5.2, "mean_absolute_difference_in_changes_between_members_as_percent_of_their_mean_size": 1.1}}}, {"quantity": "the enthalpy of the fastest path's highest saddle over the free reactants at 298 K, in kJ/mol", "methods_and_checks": ["Single points in def2-TZVPD in PySCF, on ωB97X-D3(BJ) structures (or in a few cases ωB97X-V's) that the learned potential OrbMol-v2 proposed, with harmonic thermal terms. Each is one reaction of free molecules in the gas, which was listed by rule, and the pair may react faster in another way. Against measurements on small molecules, ωB97M-V missed three of our five marks. Its reaction enthalpies are off by 7 kJ/mol on average (8%) in 27 cases with no transition metal, which passed, and by 20 (24%) in 14 with one, which missed. Its 16 rates of abstraction are off threefold on average, which passed. Its 12 other rates are off twentyfold, and their changes between like cases by 106%, which missed. The worst are its only two of transition metals: Ti(NMe2)4 with NH3 is ten million times too slow, for no known reason, and Fe(CO)4 with H2, which changes spin, 20,000 times too fast. Its 20 activation energies are off by 7 kJ/mol (42%), which missed. In that order CCSD(T), which lacks that Ti case, is off by 6%, 16%, elevenfold, eightfold and 21%. Four more cases have no calculated rate. Nearly all the rates are of silanes and germanes, and none is of Mo, W, Ru, Rh or Ir, nor of an exchange between centres, a silylation, an addition to an oxo or a transfer of O."], "members": [{"member": "Al(C2H5)2F + HF → Al(C2H5)F2 + C2H6", "note": "Its own record has doubts.", "ωB97M-V": -26.5, "PW6B95-D3(BJ)": -25.4, "PBE0-D3(BJ)": -30.5, "r²SCAN-D4": -40.2}, {"member": "Al(C2H5)F2 + HF → AlF3 + C2H6", "note": "Its own record has doubts.", "ωB97M-V": -23.4, "PW6B95-D3(BJ)": -22.3, "PBE0-D3(BJ)": -28.6, "r²SCAN-D4": -41.1}, {"member": "Ga(C2H5)2F + HF → Ga(C2H5)F2 + C2H6", "ωB97M-V": 23.6, "PW6B95-D3(BJ)": 25.3, "PBE0-D3(BJ)": 17.3, "r²SCAN-D4": 5.1}, {"member": "Ga(C2H5)F2 + HF → GaF3 + C2H6", "ωB97M-V": 46.8, "PW6B95-D3(BJ)": 49.5, "PBE0-D3(BJ)": 40.7, "r²SCAN-D4": 26.0}], "agreement": {"margin": 4.0, "all methods": {"on_each_member's_sign": {"agree": 4, "disagree": 0}, "on_each_pair's_order": {"agree": 5, "disagree": 0, "too_close_to_tell": 1}}, "PW6B95-D3(BJ) against ωB97M-V": {"on_each_member's_sign": {"agree": 4, "disagree": 0}, "on_each_pair's_order": {"agree": 5, "disagree": 0, "too_close_to_tell": 1}, "mean_difference": 1.65, "mean_absolute_difference_as_percent_of_the_mean_size": 5.5, "mean_absolute_difference_in_changes_between_members_as_percent_of_their_mean_size": 2.0}, "PBE0-D3(BJ) against ωB97M-V": {"on_each_member's_sign": {"agree": 4, "disagree": 0}, "on_each_pair's_order": {"agree": 5, "disagree": 0, "too_close_to_tell": 1}, "mean_difference": -5.4, "mean_absolute_difference_as_percent_of_the_mean_size": 18.0, "mean_absolute_difference_in_changes_between_members_as_percent_of_their_mean_size": 2.9}, "r²SCAN-D4 against ωB97M-V": {"on_each_member's_sign": {"agree": 4, "disagree": 0}, "on_each_pair's_order": {"agree": 5, "disagree": 0, "too_close_to_tell": 1}, "mean_difference": -17.7, "mean_absolute_difference_as_percent_of_the_mean_size": 58.8, "mean_absolute_difference_in_changes_between_members_as_percent_of_their_mean_size": 8.3}}}]}